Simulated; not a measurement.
{"series": "Core-level shifts of the host's atoms around a guest on a site of S next to an interstitial H in bulk 2H-WS₂", "what_changes": "the guest and the charge, and with them at times the shape or the kind of site", "about": "These values are gathered from the members' own records, and the series may have further members that aren't given here. A pair of members is compared in the methods that have both. The methods disagree on it if two put it in opposite orders, each by more than any stated margin, and it's otherwise too close to tell if one is within that margin. Signs are counted likewise. A percentage is null where the mean size is within the margin. Agreement between methods doesn't show that they're right.", "quantities": [{"quantity": "the W 4f shift of the defect's own W, or else of the one whose bonds it changes most, or if our count of bonds finds none, of the one within 5.5 Å that has the largest initial-state shift, against its own site in the perfect crystal (or, if it's on none, the mean of the sites), in eV", "methods_and_checks": ["Each is a ΔSCF shift in VASP, with a whole core hole, on r²SCAN's structure in a cell of 120 sites, and is positive for a higher binding energy. A small v is a vacancy. This method missed its lab check: r²SCAN's shifts of hosts' atoms were a mean 56% off those measured for the same bonds at surfaces, at interfaces and in films, mostly too large at charged defects and too small at neutral ones, and its shifts of guests were 89% off. That of Si–H in silicon had the wrong sign, and no metal's line was checked."], "members": [{"member": "C_S–H_i(-1)", "note": "The W is on or near a site of its own, 2.1 Å from the nearest part of the defect, and has 1 C at 2.11 Å and 5 S at 2.40 to 2.41 Å.", "r²SCAN": -0.71, "HSE06": -0.73, "PBEsol": -0.69}, {"member": "Cl_S–H_i(0)", "note": "The W is on or near a site of its own, 1.6 Å from the nearest part of the defect, and has 1 H at 1.62 Å and 5 S at 2.38 to 2.39 Å.", "r²SCAN": -0.67, "HSE06": -0.68, "PBEsol": -0.66}, {"member": "N_S–H_i(0)", "note": "The W is on or near a site of its own, 2.1 Å from the nearest part of the defect, and has 1 N at 2.10 Å and 5 S at 2.40 to 2.41 Å.", "r²SCAN": 0.06, "HSE06": 0.07, "PBEsol": 0.06}], "agreement": {"margin": 0.1, "all methods": {"on_each_member's_sign": {"agree": 2, "disagree": 0, "too_close_to_tell": 1}, "on_each_pair's_order": {"agree": 2, "disagree": 0, "too_close_to_tell": 1}}, "HSE06 against r²SCAN": {"on_each_member's_sign": {"agree": 2, "disagree": 0, "too_close_to_tell": 1}, "on_each_pair's_order": {"agree": 2, "disagree": 0, "too_close_to_tell": 1}, "mean_difference": -0.00667, "mean_absolute_difference_as_percent_of_the_mean_size": 2.8, "mean_absolute_difference_in_changes_between_members_as_percent_of_their_mean_size": 3.9}, "PBEsol against r²SCAN": {"on_each_member's_sign": {"agree": 2, "disagree": 0, "too_close_to_tell": 1}, "on_each_pair's_order": {"agree": 2, "disagree": 0, "too_close_to_tell": 1}, "mean_difference": 0.01, "mean_absolute_difference_as_percent_of_the_mean_size": 2.1, "mean_absolute_difference_in_changes_between_members_as_percent_of_their_mean_size": 2.6}}}, {"quantity": "the S 2p shift of any S that is bonded to H, or else of the defect's own S, or else of the one whose bonds it changes most, or if our count of bonds finds none, of the one within 5.5 Å that has the largest initial-state shift, against its own site in the perfect crystal (or, if it's on none, the mean of the sites), in eV", "methods_and_checks": ["Each is a ΔSCF shift in VASP, with a whole core hole, on r²SCAN's structure in a cell of 120 sites, and is positive for a higher binding energy. A small v is a vacancy. This method missed its lab check: r²SCAN's shifts of hosts' atoms were a mean 56% off those measured for the same bonds at surfaces, at interfaces and in films, mostly too large at charged defects and too small at neutral ones, and its shifts of guests were 89% off. That of Si–H in silicon had the wrong sign, and no metal's line was checked. In our tests on a few gas molecules, the frozen core of this PAW file for S made S 2p shifts about 6% larger than all-electron ΔSCF's in PySCF."], "members": [{"member": "C_S–H_i(-1)", "note": "The S is on or near a site of its own, 2.8 Å from the nearest part of the defect, and has 3 W at 2.40 Å and 1 C at 2.77 Å. It was chosen for its initial-state shift.", "r²SCAN": -0.57, "HSE06": -0.58, "PBEsol": -0.54}, {"member": "Cl_S–H_i(0)", "note": "The S is on or near a site of its own, 3.7 Å from the nearest part of the defect, and has 3 W at 2.38 to 2.41 Å. It was chosen for its initial-state shift.", "r²SCAN": -0.17, "HSE06": -0.17, "PBEsol": -0.16}, {"member": "N_S–H_i(0)", "note": "The S is on or near a site of its own, 3.1 Å from the nearest part of the defect, and has 3 W at 2.40 to 2.42 Å. It was chosen for its initial-state shift.", "r²SCAN": -0.04, "HSE06": -0.04, "PBEsol": -0.04}], "agreement": {"margin": 0.1, "all methods": {"on_each_member's_sign": {"agree": 2, "disagree": 0, "too_close_to_tell": 1}, "on_each_pair's_order": {"agree": 3, "disagree": 0}}, "HSE06 against r²SCAN": {"on_each_member's_sign": {"agree": 2, "disagree": 0, "too_close_to_tell": 1}, "on_each_pair's_order": {"agree": 3, "disagree": 0}, "mean_difference": -0.00333, "mean_absolute_difference_as_percent_of_the_mean_size": 1.3, "mean_absolute_difference_in_changes_between_members_as_percent_of_their_mean_size": 1.9}, "PBEsol against r²SCAN": {"on_each_member's_sign": {"agree": 2, "disagree": 0, "too_close_to_tell": 1}, "on_each_pair's_order": {"agree": 3, "disagree": 0}, "mean_difference": 0.0133, "mean_absolute_difference_as_percent_of_the_mean_size": 5.1, "mean_absolute_difference_in_changes_between_members_as_percent_of_their_mean_size": 5.7}}}]}